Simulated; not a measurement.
{"formula": "CsBa2At5", "space_group": "Immm", "property": "relaxed structure and formation energy", "method": {"name": "r²SCAN+rVV10", "program": "our DFT code", "known_error": "On compounds with a large volume per atom in our tests, it missed measured formation enthalpies by 0.06 eV per atom and volumes by 1.7% on average."}, "notes": ["A learned potential took the relaxation's first steps, and DFT finished it. No distortion of lower symmetry was looked for, except any that an order of spins or orbitals brings, so the crystal may be unstable against one.", "The values with spin–orbit coupling rest on a further run, with no atom moved. All the others leave it out. In our tests on six compounds, our DFT code and VASP differed by 0.01 eV per atom on average in the coupling's effect on the formation energy.", "The hull is built from a list of measured and predicted phases of these elements, in the same method. Most of those were relaxed by a learned potential and then loosely by DFT, which in a few left the potential's cell as it was.", "A label such as At1 counts that element's sites, in the structure's order.", "The formation energy is relative to bcc Cs, bcc Ba and solid At₂ (a calculated form, as the solid has never been made).", "Our list of phases has no other structure of this formula, so none was compared.", "Nearly all the compounds of At from which the hull is built are copies of like elements' compounds, so a missing competing phase is likelier than usual.", "Spin–orbit coupling, left out unless a result names it, is strong in At. In our r²SCAN tests it raised four astatides' formation energies by 0.2 eV per At atom, lowered KAtF₄'s by as much, and narrowed the astatides' gaps by up to 0.9 eV.", "Astatine has no stable isotope, so this crystal is radioactive.", "The gap in r²SCAN+rVV10 is typically 20 to 30% too narrow, by our tests.", "With spin–orbit coupling a gap in r²SCAN+rVV10 is usually too narrow, so it needn't be nearer the real one than the gap without."], "values": {"formation_energy_eV_per_atom": -1.732, "energy_above_hull_meV_per_atom": 36, "band_gap_eV": 2.9, "gap_is_direct": true, "least_direct_gap_eV": 2.9, "density_g_per_cm3": 5.88, "volume_Å3_per_atom": 51.41, "magnetic_order": "none", "formation_energy_with_spin_orbit_eV_per_atom": -1.6, "band_gap_with_spin_orbit_eV": 2.2, "least_direct_gap_with_spin_orbit_eV": 2.2, "dimensions_of_bonding": 3, "is_polar": false, "nearest_neighbours_Å": {"Ba–At": 3.43, "Cs–At": 4.23}, "neighbours": {"Cs": "10 At (8 at 4.23 and 2 at 4.41 Å)", "Ba": "7 At (1 at 3.43, 4 at 3.58 and 2 at 3.60 Å)", "At1": "2 Ba at 3.43 Å (180° apart) and 2 Cs at 4.41 Å", "At2": "3 Ba (2 at 3.58 and 1 at 3.60 Å) and 2 Cs at 4.23 Å"}, "lowest_mixture_of_other_formulas": [{"formula": "BaAt2", "space_group": "Pnma", "share_of_atoms": 0.75, "formation_energy_eV_per_atom": -1.819, "structure_is_by_analogy": true}, {"formula": "CsAt", "space_group": "Pm-3m", "share_of_atoms": 0.25, "formation_energy_eV_per_atom": -1.614, "structure_is_by_analogy": true}], "energy_above_that_mixture_meV_per_atom": 36}, "structure": {"cell": {"a": 5.164, "b": 8.822, "c": 18.055}, "sites": [["Cs", "2a", 0, 0, 0], ["Ba", "4j", 0.5, 0, 0.3101], ["At", "2d", 0.5, 0, 0.5], ["At", "8l", 0, 0.2673, 0.3534]], "relaxed_in": "r²SCAN+rVV10", "before_relaxation": {"source": "a guess, made by putting other elements into another crystal's structure, with its cell estimated from like compounds, by learned potentials and a fit to DFT's volumes", "space_group": "Immm", "cell": {"a": 5.29, "b": 8.74, "c": 18.255}, "sites": [["Cs", "2a", 0, 0, 0], ["Ba", "4j", 0.5, 0, 0.311], ["At", "2d", 0.5, 0, 0.5], ["At", "8l", 0, 0.2671, 0.3527]]}}, "notes_on_the_results": {"notes": ["The relaxed crystal is itself among the listed phases, one built by analogy with a form of CsBa₂I₅.", "No moments survive from a start with parallel spins.", "The band gap is direct, at Γ. The valence bands are as high at a point near k = (0, 0.33, 0), to within 0.01 eV. Here k is in the reciprocal axes of the conventional cell."]}, "run_times": {"relaxation_and_ground_state": ["The learned potential PET-MAD, first guess at the structure, which DFT may not use (8 atoms): 23 s on 4 vCPUs (Intel Xeon).", "Our DFT code, r²SCAN+rVV10 single point, 2 runs (8 atoms): 34 s (16 k-points) and 73 s (24 k-points, spin-polarised) on 4 vCPUs (Intel Xeon).", "Our DFT code, r²SCAN+rVV10 relaxation (8 atoms, 24 k-points, 21 steps): 7.9 min on 4 vCPUs (Intel Xeon).", "Our DFT code, r²SCAN+rVV10 relaxation (8 atoms, 120 k-points, 2 steps): 36 s on 16 vCPUs (Intel Xeon).", "Our DFT code, r²SCAN+rVV10 single point with band energies (8 atoms, 24 k-points, bands at 59 k-points): 20 s on 16 vCPUs (Intel Xeon).", "Our DFT code, r²SCAN+rVV10 single point with band energies (8 atoms, 24 k-points, bands at 12 k-points): 28 s on 4 vCPUs (Intel Xeon).", "Our DFT code, r²SCAN+rVV10+SOC single point with band energies, 2 runs (8 atoms, 16 k-points): 45 s (bands at 9 k-points) and 2.6 min (with a search for the band edges over many further k-points) on 16 vCPUs.", "Together these used 1.9 vCPU-hours."]}}